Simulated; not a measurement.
{"property": "binding of a point defect to a dislocation", "host": "Ru", "host_structure": "hcp", "dislocation": "basal ⟨a⟩ edge dislocation", "burgers_vector": "1/3⟨11-20⟩, 2.69 Å long", "line": "⟨1-100⟩", "glide_plane": "(0001)", "defect": "interstitial N", "series": ["Interstitials at the basal ⟨a⟩ edge dislocation in Ru, by defect", "Interstitial N at the dislocations of Ru, by dislocation", "Interstitial N at the basal ⟨a⟩ edge dislocation in hcp elements, by host"], "definition": "The defect's energy in the perfect crystal less that at its best place found at the core, each over the same cell without it, so that a positive value means attraction. The defect is defined by the atoms added and removed, and may take any shape.", "cell": "A periodic cell of 744 atoms, 9.3 Å long along the line, has two straight dislocations of opposite sign. Each lies 23 Å from the nearest other, and the cell was strained to cancel its mean normal stresses across the line, which leaves shear stresses of up to 1.7 GPa. Like dislocations repeat every 42 Å on a glide plane, which makes a split or spread core narrower than a lone one. One dislocation takes the defect.", "method": "Plane-wave PAW DFT in our DFT code, at 0 K, with no vibrations or spin–orbit coupling. Every run has a cutoff of 330 eV (the middle of its fade, and below the program's default for many elements), with our DFT code's larger frozen core for Ru, and Gaussian smearing of 0.25 eV. PBEsol relaxed the structures, at its own lattice. The values in r²SCAN and RPBE are single points on those, scaled to each one's own volume. Each supercell's energy follows our DFT code's search for lower electronic states, magnetic ones included. The reference is a perfect supercell of 256 atoms with the same length along the line. Forces are under 0.02 eV/Å, with the atoms over 11 Å across the line from the defect held, on a 1×1×2 k-mesh that is shifted by a quarter step. Half-shifted meshes of 2×2×6 and 3×3×7 in the two cells, run from the same moments with no new search, change PBEsol's binding by +0.02 eV, which is added to each method's value. They also decide between places within 0.08 eV.", "search": "At the core the learned potential PET-MAD made 72 relaxations, from unlike hollows and other places and from random leaps. DFT relaxed 4 structures: the lowest of those. The perfect crystal was searched likewise, with 1 in DFT.", "known_errors": "This kind of calculation narrowly missed its check against measurements. r²SCAN gave 9 of 13 bindings within a factor of 1.5 (median error 18%), while H in Al, N in Fe, O in Ta and Ag in Al were 36 to 70% too weak. Differences between like cases had 13 of 16 signs right, but a median error of 53%, where 50% was allowed. That covers only the hosts Al, Fe, Ni, Cu, Ag, Ta and W. In a test with embedded-atom potentials, this cell bound a vacancy 35% more strongly in Mg and 9% more strongly in Zr than a cell over twice as wide. In 5 DFT repeats, a line at least half as long again changed the binding by 0.015 eV (3%) on average. In 11 random cases, a search twice as wide and from another seed changed none by over 0.03 eV (3%). On nine bindings in Al, Cu, Mo and W, eight of them in smaller cells, r²SCAN in VASP differed by 0.012 eV (2%) on average, and by at most 0.035 eV (9%). On 27 in Al, Nb and Ta it differed by 0.029 eV (4%) on average, and most for Fe, whose moments differed too: by 0.12 eV (14%) in Ta, and by 0.23 eV in Nb, where our DFT code found no binding. In 58 tests of r²SCAN, PBEsol and RPBE on small cells, these settings gave forces within 0.5% of those at 600 eV with the default cores.", "binding_energy_eV": {"PBEsol": 1.93, "r²SCAN": 2.01, "RPBE": 1.83}, "agreement": "All find attraction. They span 0.18 eV, or 9% of their mean size.", "by_place": {"about": "PBEsol's binding at each unlike place that it relaxed, on the relaxations' mesh, plus the finer meshes' change of the best place's binding. So the other rows can be 0.1 eV off.", "columns": ["x from the core's middle (Å)", "y", "the clean site's volume (% over the crystal's)", "nearest atoms", "binding (eV)"], "rows": [[-1.2, 1.4, 6.4, "4 Ru at 1.93–2.01 Å", 1.93], [-1.2, 2.3, 8.5, "5 Ru at 1.94–2.35 Å", 1.86], [0.3, 1.0, 4.2, "6 Ru at 1.98–2.35 Å", 1.86], [-1.1, 1.1, 4.6, "5 Ru at 1.93–2.15 Å", 1.83]]}, "structures_in_PBEsol": {"about": "Of the main states. Atoms are given in Å from the guest, with z along the line, and at the core y normal to (0001). The crystal's nearest neighbours are 2.66 Å apart. An interstitial's clean site is the six nearest atoms of the clean cell. A Löwdin charge depends on its basis, and suits only a comparison of the two places.", "clean_core": {"atoms_unlike_the_crystal's_by_common_neighbour_analysis_in_4.66_ang_of_line": {"fcc": 4, "other": 10}}, "at_the_core": {"ang_from_the_core's_middle": 1.9, "side": "on the glide plane", "clean_site's_Voronoi_volume_percent_over_the_crystal's": 6.4, "nearest_atoms": "4 Ru at 1.93–2.01 Å", "host_atoms_that_moved_over_0.3_bonds": 0, "Lowdin_charge_e": -0.57, "moment_added_to_the_cell_muB": 0.0, "atoms": ["N 0.00 0.00 0.00", "Ru -0.01 0.32 1.90", "Ru 1.79 0.36 -0.72", "Ru -1.76 0.39 -0.81", "Ru 0.15 -1.93 0.56", "Ru 0.02 2.38 -1.51", "Ru -1.08 -1.93 -1.75", "Ru -1.46 2.45 0.84", "Ru 1.37 -1.94 -1.80", "Ru 1.53 2.43 0.85", "Ru -2.35 -1.85 0.63", "Ru -0.32 0.33 -3.10", "Ru 2.63 -1.94 0.61", "Ru -3.17 0.44 1.53", "Ru 3.19 0.38 1.58", "Ru -1.08 -1.90 2.92", "Ru 1.36 -1.93 2.90"]}, "in_the_perfect_crystal": {"nearest_atoms": "6 Ru at 1.99–2.00 Å", "host_atoms_that_moved_over_0.3_bonds": 0, "Lowdin_charge_e": -0.61, "moment_added_to_the_cell_muB": 0.0, "atoms": ["N 0.00 0.00 0.00", "Ru 1.44 -1.10 -0.83", "Ru -1.44 1.10 0.83", "Ru -1.44 -1.10 -0.83", "Ru 0.00 1.10 -1.66", "Ru 1.44 1.10 0.83", "Ru 0.00 -1.10 1.67", "Ru 0.00 -1.09 -3.14", "Ru 0.00 1.09 3.14", "Ru 2.73 1.09 -1.57", "Ru -2.73 -1.08 1.58", "Ru -2.73 1.09 -1.58", "Ru 2.73 -1.08 1.58", "Ru -1.35 -3.21 0.78", "Ru 0.00 -3.21 -1.56", "Ru 1.35 3.21 -0.78", "Ru 1.35 -3.21 0.78", "Ru -1.35 3.21 -0.78", "Ru 0.00 3.21 1.56"]}}, "run_times": ["PBEsol relaxation of the host alone in the dipole's cell, with a search for lower electronic states, in our DFT code (744 atoms): 293 s on one H200.", "a search of a defect's sites and shapes, with the learned potential PET-MAD, 2 runs (256 to 744 atoms): 312 to 527 s each on 16 vCPUs (AMD EPYC).", "PBEsol relaxation of the defect in the dipole's cell, with a search for lower electronic states, in our DFT code, 2 runs (745 atoms): 202 to 210 s each on one H200.", "PBEsol relaxation of the defect in the dipole's cell, with a search for lower electronic states, in our DFT code, 2 runs (745 atoms): 228 to 231 s each on one H100.", "PBEsol single point of the host alone in the dipole's cell, on a finer mesh, in our DFT code, 2 runs (744 atoms): 91 to 172 s each on one H200.", "PBEsol single point of the defect in the dipole's cell, on a finer mesh, in our DFT code, 2 runs (745 atoms): 93 to 181 s each on one H200.", "PBEsol single point of the defect in the dipole's cell, on a finer mesh, in our DFT code, which lacked memory, which ended unfinished, 2 runs: 454 to 637 s each on 32 vCPUs (Intel Xeon).", "PBEsol single point of the defect in the dipole's cell, on a finer mesh, in our DFT code, 2 runs (745 atoms): 114 to 128 s each on one H100.", "r²SCAN single point of the defect in the dipole's cell, with a search for lower electronic states, in our DFT code (745 atoms): 359 s on one H100.", "r²SCAN single point of the host alone in the dipole's cell, with a search for lower electronic states, in our DFT code (744 atoms): 313 s on one H200.", "RPBE single point of the defect in the dipole's cell, with a search for lower electronic states, in our DFT code (745 atoms): 203 s on one H100.", "RPBE single point of the host alone in the dipole's cell, with a search for lower electronic states, in our DFT code (744 atoms): 185 s on one H200.", "PBEsol relaxation of the host alone in the perfect supercell, with a search for lower electronic states, in our DFT code (256 atoms): 671 s on 16 vCPUs (AMD EPYC).", "PBEsol relaxation of the defect in the perfect supercell, with a search for lower electronic states, in our DFT code (257 atoms): 669 s on 16 vCPUs (AMD EPYC).", "PBEsol single point of the host alone in the perfect supercell, on a finer mesh, in our DFT code (256 atoms): 28 s on one H200.", "PBEsol single point of the defect in the perfect supercell, on a finer mesh, in our DFT code (257 atoms): 25 s on one H200.", "r²SCAN single point of the defect in the perfect supercell, with a search for lower electronic states, in our DFT code (257 atoms): 1,672 s on 16 vCPUs (AMD EPYC).", "r²SCAN single point of the host alone in the perfect supercell, with a search for lower electronic states, in our DFT code (256 atoms): 1,040 s on 16 vCPUs (AMD EPYC).", "RPBE single point of the defect in the perfect supercell, with a search for lower electronic states, in our DFT code (257 atoms): 721 s on 16 vCPUs (AMD EPYC).", "RPBE single point of the host alone in the perfect supercell, with a search for lower electronic states, in our DFT code (256 atoms): 582 s on 16 vCPUs (AMD EPYC)."]}